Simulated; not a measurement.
{"title": "Electromigration barriers: the W interstitial in Al5W", "crystal": {"formula": "Al5W", "structure": "space group P6_322", "space group": "P6_322 (182)", "r²SCAN conventional cell's edges in Å, and its angles": [4.869, 4.869, 8.834, 90.0, 90.0, 120.0]}, "method": "Plane-wave PAW DFT in our DFT code, in a periodic cell of 216 sites, at the perfect crystal's lattice at 0 K, with no spin–orbit coupling or zero-point energy. The learned potential PET-MAD proposed the starting structures, and gives none of the values. Structures and vibrations are r²SCAN's, without spin, with 0.25 eV of Gaussian smearing and k-points about 0.25 Å⁻¹ apart. Energies are single points on an interpolated mesh that is three times as fine, extrapolated from 0.15 eV of smearing to none, each with a search for lower electronic and magnetic states at 0.36 Å⁻¹. PBEsol and RPBE take those structures, scaled to their own volumes of the crystal. The smooth cutoff's middle is 360 eV in r²SCAN and 360 eV in the others. Each energy is corrected to zero pressure, by r²SCAN's stress and bulk modulus. The vibrations of form 2, the saddle of hop 14, the saddle of hop 16, the saddle of hop 17, the saddle of hop 19 and the saddle of hop 21 were run separately, in 196 minutes on an H100, and aren't among its listed runs.", "lab_check": "This method missed its lab check. The main method differed from the measured values of 12 energies of vacancies' formation and migration by 12% on average; 5 elements' activation energies of self-diffusion by 3% on average; 5 elements' diffusion coefficients at high temperatures by a factor of 6.9 on average (all too low); 7 tracers' activation energies in compounds by 27% on average (5 too high); and 4 tracers' diffusion coefficients in compounds by a factor of 110 on average (all too low). Those are in Al, Co, Cu, Mo, MoSi2, Ni2Si, Ni3Al, NiAl, TiAl and W, and we found no firm value for Ru, Rh or Ir. Only the compounds' tracers were outside our limits. Compounds were taken as exactly stoichiometric, though a slight excess of one element can move their energies by more than these misses.", "our_tests": "In r²SCAN, in five or six crystals of high symmetry, cells of over twice the size moved 24 single defects' formation energies by 2% on average (0.13 eV at most), and 10 vacancies' barriers by 2% (0.08 eV). One of those cells' 9 searches for an interstitial missed its lowest form, by 0.2 eV. Denser k-points moved such energies by under 1% on average, and prefactors by up to threefold. A second search, on another potential, repeated 20 of 20 defects' barriers, and VASP's single points differed on 13 by under 1% on average (0.04 eV at most). A search can still miss a lower form or route. ", "about": "As this defect travels it carries 1 W atom with it. A migration barrier is the highest saddle of the lowest route found on which the defect advances without end, over the lowest form that has the same atoms, which needn't lie on that route. How much it carries depends on its number too, so the activation energy adds its formation energy, with atoms taken from or given to the bulk. That is an effective energy at 300 °C, with the chemical potentials that the bulk's single defects set at the exact composition. Rates are from classical harmonic transition-state theory, with the forms in equilibrium with each other, and are poor for barriers under about 0.15 eV. All methods use r²SCAN's vibrations of all the free atoms, in which any mode under 1.0 THz counts as that, but for a saddle's unstable one. Diffusion is that of a walk on the listed hops. A hop with no prefactor of its own takes that of r²SCAN's limiting one, and a form with no vibrations of its own takes the entropy of r²SCAN's lowest. The walk's count of parallel paths can be threefold off. The temperatures stand for a working chip, an accelerated test and the hottest step in making its wiring, at zero pressure. The current's force isn't calculated here. Lengths are in Å, volumes in Å³, charges in e and moments in μB. Directions have three indices. Bader charges are rough, and are left out where the program found their basins unstable. In r²SCAN the W interstitial rests at 0 K as W on Al's site and Al interstitial, which is 0.87 eV lower, and its barrier counts from there.", "search": {"about": "The potential tried the extra atom's hops, alone and in exchange with a neighbour. The defect could have at most two further misplaced atoms or empty sites, within about 5 Å. It sought no saddle over 7 eV. r²SCAN screened the likely hops by single points, and refined the lowest routes by climbing-image elastic bands.", "on the potential": {"forms": 18, "elastic bands": 531}, "in r²SCAN": {"single points": 42, "relaxations": 28, "elastic bands": 42}}, "effective formation energy of its lowest form, eV": {"r²SCAN": 6.25, "PBEsol": 5.8, "RPBE": 5.7, "spread": "0.55 eV, or 9% of their mean size"}, "binding energy of form 1 against its parts far apart (W on Al's site and Al interstitial), in eV, positive if bound": {"r²SCAN": 0.25, "PBEsol": 0.23, "RPBE": 0.27}, "supercell": [[7.3038, -12.6506, 0.0], [-7.3038, -12.6506, 0.0], [0.0, 0.0, -17.6674]], "perfect crystal, in r²SCAN": {"Al": {}, "W": {}}, "forms, with energies over each method's lowest": [{"form": 1, "energy, eV": {"r²SCAN": 0.0, "PBEsol": 0.0, "RPBE": 0.0}, "in r²SCAN": {"parts": [{"part": "W on Al's site", "site's multiplicity and symmetry": "6, .2.", "neighbours": {"Al": "1 at 2.35, 1 at 2.44, 1 at 2.54, 1 at 2.60, 1 at 2.66, 1 at 2.68, 1 at 2.72", "W": "1 at 2.56"}}, {"part": "Al interstitial", "neighbours": {"Al": "1 at 2.27, 1 at 2.43, 1 at 2.47, 1 at 2.68, 1 at 2.86", "W": "1 at 2.35, 1 at 2.65, 1 at 2.70"}}], "dumbbell": "Al and Al share Al's site, 2.27 Å apart.", "the parts' distances from each other, from an antisite's lattice site": [1.66], "other atoms far off any site, with that distance": [["Al", 1.1], ["W", 0.76]], "structure": {"elements, in order": "Al180W37", "positions": [[0.0004, -16.864, -2.2229], [0.013, -16.8241, -6.7357], [0.0085, -14.0663, -2.1935], [2.4842, -15.4395, -6.6539], [-0.8181, -15.4497, -4.4237], [1.6309, -16.8434, -4.4386], [3.5514, -17.0447, -8.8369], [-2.5275, -13.7299, -8.3232], [1.6165, -14.0782, -4.4291], [-0.0313, -16.8817, -11.0299], [-0.0011, -16.8581, -15.4667], [0.1257, -14.0312, -11.1459], [2.4428, -15.4629, -15.4891], [0.8255, -15.4418, -0.0049], [-0.8249, -15.442, -13.2427], [1.6493, -16.8608, -13.2781], [3.2267, -16.8646, -0.0125], [-1.6113, -14.069, 0.006], [1.6452, -14.0677, -13.3194], [-2.4393, -12.6368, -2.1776], [-2.4293, -12.423, -6.2944], [-2.4267, -9.8047, -2.1752], [0.0218, -11.2434, -6.6161], [-1.6221, -11.2357, -8.773], [-3.3016, -11.1146, -4.3164], [-0.742, -12.6583, -4.3375], [0.7972, -12.7862, -8.8445], [-4.0602, -9.82, -8.8381], [-0.8232, -9.8504, -4.4016], [-2.4225, -12.6798, -10.9194], [-2.4391, -12.6464, -15.4486], [-2.4482, -9.8559, -11.0312], [-0.0023, -11.2443, -15.4561], [-1.613, -11.2177, 0.0135], [-3.2499, -11.2337, -13.2309], [-0.8112, -12.6469, -13.2499], [0.7896, -12.6444, -0.0002], [-4.0489, -9.8456, 0.0106], [-0.8292, -9.8669, -13.2422], [-4.8741, -8.4162, -2.1967], [-4.8889, -8.4034, -6.596], [2.4292, -18.2579, -2.2124], [-2.4281, -7.0045, -6.6134], [-4.0216, -7.0879, -8.8079], [1.6059, -19.6361, -4.4148], [-3.2294, -8.3839, -4.401], [-1.6365, -8.4553, -8.8305], [0.8324, -18.4531, -8.8572], [-3.268, -5.6175, -4.4102], [-4.8906, -8.4153, -11.0574], [-4.8671, -8.4232, -15.4564], [2.4089, -18.2327, -11.0208], [-2.4401, -7.0251, -15.4517], [-4.0502, -6.9998, 0.0006], [1.6153, -19.6532, -13.2557], [-3.2329, -8.4384, -13.2366], [-1.642, -8.4189, 0.0162], [0.8195, -18.2814, -0.0055], [-3.2658, -5.624, -13.2528], [2.434, -12.6507, -2.2081], [2.4207, -12.6526, -6.625], [2.4318, -9.8331, -2.2001], [4.8574, -11.2511, -6.6182], [3.223, -11.2721, -8.8329], [1.6191, -11.2225, -4.4045], [4.0792, -12.6486, -4.4131], [5.6346, -12.6535, -8.8324], [0.8143, -9.9033, -8.826], [4.0413, -9.8593, -4.4035], [2.4884, -12.6431, -11.0711], [2.4441, -12.6386, -15.4832], [2.423, -9.8598, -11.0455], [4.8743, -11.2424, -15.4681], [3.2578, -11.2207, -0.0055], [1.6062, -11.2373, -13.262], [4.0927, -12.6642, -13.2639], [5.665, -12.6453, -0.0067], [0.8197, -9.8503, 0.0062], [4.0418, -9.8702, -13.2634], [0.0019, -8.4217, -2.1989], [-0.0055, -8.4393, -6.6093], [0.0024, -5.6164, -2.2006], [2.4274, -7.055, -6.6075], [0.8289, -7.066, -8.8233], [-0.8229, -7.0069, -4.4069], [1.6378, -8.4349, -4.402], [3.2035, -8.4747, -8.8336], [-1.5178, -5.6983, -8.8261], [1.6162, -5.6446, -4.4024], [-0.0108, -8.4527, -11.0439], [-0.0031, -8.4352, -15.4544], [0.0108, -5.6427, -11.053], [2.433, -7.0308, -15.4648], [0.825, -7.0065, 0.0039], [-0.8373, -7.0155, -13.249], [1.6369, -8.4451, -13.2546], [3.224, -8.4285, -0.0003], [-1.6094, -5.6369, 0.0012], [1.6152, -5.6605, -13.2676], [-2.429, -4.2073, -2.2032], [-2.3743, -4.2089, -6.575], [4.8757, -14.0497, -2.2091], [0.0284, -2.8071, -6.6178], [-1.5732, -2.798, -8.8362], [4.0534, -15.4351, -4.4169], [-0.768, -4.2087, -4.401], [0.7729, -4.2569, -8.8367], [3.2786, -14.1225, -8.8245], [-0.8083, -1.4162, -4.4159], [-2.3514, -4.1935, -11.1189], [-2.4233, -4.2201, -15.4793], [4.9097, -14.058, -11.0571], [0.0134, -2.8058, -15.4729], [-1.6047, -2.7858, -0.0061], [4.0943, -15.4337, -13.3092], [-0.7502, -4.2148, -13.2783], [0.7941, -4.2137, -0.0006], [3.2638, -14.0721, -0.0138], [-0.7902, -1.4189, -13.2738], [4.8667, -8.4305, -2.199], [4.8442, -8.4517, -6.5949], [-2.4257, -18.2703, -2.2004], [-0.0241, -19.6721, -6.6177], [-1.6373, -19.7762, -8.8251], [4.045, -7.0175, -4.396], [-0.8063, -21.0671, -4.4109], [0.7812, -21.1136, -8.8473], [3.1971, -5.7169, -8.8271], [-0.8134, -18.2705, -4.4325], [4.845, -8.4596, -11.0652], [4.8673, -8.4336, -15.4695], [-2.4696, -18.3206, -11.0719], [0.0001, -19.6692, -15.4681], [-1.6112, -19.6558, 0.0004], [4.0375, -7.0257, -13.2685], [-0.8051, -21.0804, -13.2717], [0.7899, -21.0758, -0.0004], [3.2617, -5.636, 0.0003], [-0.8277, -18.2953, -13.254], [2.4336, -4.2068, -2.194], [2.4261, -4.2493, -6.6025], [-4.8678, -14.0448, -2.2115], [-2.4313, -15.5905, -6.5862], [-4.1878, -15.581, -8.88], [1.6323, -2.7774, -4.4205], [-3.2297, -16.8923, -4.3813], [-1.7332, -17.1712, -8.8526], [0.7669, -1.4405, -8.8305], [-3.2427, -14.0963, -4.4046], [2.4243, -4.2545, -11.0818], [2.4413, -4.217, -15.4649], [-4.8665, -14.0428, -11.0406], [-2.4347, -15.4526, -15.4545], [-4.0435, -15.4357, 0.0009], [1.6376, -2.7849, -13.2563], [-3.2204, -16.8604, -13.2539], [-1.6403, -16.861, 0.0014], [0.8263, -1.4149, -0.0046], [-3.2493, -14.0534, -13.2249], [0.0045, 0.0109, -2.2102], [0.0109, 0.0192, -6.6287], [-0.0103, -22.4814, -2.2034], [-4.8986, -11.1757, -6.6118], [-6.6289, -11.1542, -8.8655], [6.4797, -11.2196, -4.4172], [-5.6373, -12.6428, -4.4271], [-4.4342, -12.4451, -8.8852], [5.6279, -9.8653, -8.8267], [-5.7244, -9.8245, -4.3964], [0.0028, 0.0014, -11.0639], [0.0073, 0.0095, -15.4688], [-0.0216, -22.4694, -11.0675], [-4.8634, -11.2359, -15.4545], [-6.4836, -11.2169, 0.0031], [6.4914, -11.2245, -13.2605], [-5.6531, -12.6468, -13.2598], [-4.0798, -12.6404, 0.0087], [5.6891, -9.853, -0.0007], [-5.6995, -9.8389, -13.2669], [-0.7566, -14.9589, -9.0393], [-0.093, -14.0028, -6.6016], [2.4401, -15.4545, -2.2171], [0.0, -14.054, -15.4658], [2.5439, -15.4426, -11.1485], [-2.4494, -9.7746, -6.5938], [-0.0015, -11.2309, -2.1966], [-2.4357, -9.8345, -15.4514], [0.0005, -11.2721, -11.0293], [2.4367, -18.2546, -6.6461], [-2.4333, -7.0103, -2.2021], [2.4332, -18.2651, -15.4628], [-2.4607, -7.0007, -11.0244], [2.4252, -9.8454, -6.6157], [4.8692, -11.241, -2.2095], [2.4331, -9.8367, -15.4618], [4.8779, -11.2426, -11.0486], [0.0159, -5.6296, -6.6079], [2.4337, -7.0211, -2.2027], [0.0042, -5.6254, -15.4624], [2.4193, -7.055, -11.0496], [4.9032, -14.0409, -6.6106], [0.0064, -2.8048, -2.2108], [4.8815, -14.0496, -15.4762], [0.0353, -2.8105, -11.053], [-2.4632, -18.3147, -6.605], [-0.0031, -19.6718, -2.2096], [-2.4337, -18.2699, -15.4574], [-0.0256, -19.7062, -11.064], [-4.7977, -14.0428, -6.6914], [-2.4326, -15.4519, -2.2019], [-4.8633, -14.0519, -15.4624], [-2.4723, -15.4611, -10.9959], [-0.0226, -22.4691, -6.6216], [-4.8813, -11.2292, -2.1918], [-0.0009, -22.4809, -15.4653], [-4.9144, -11.1996, -11.0855], [1.3652, -15.9703, -8.9346]]}}}, {"form": 2, "energy, eV": {"r²SCAN": 0.15, "PBEsol": 0.1, "RPBE": 0.08}, "in r²SCAN": {"parts": [{"part": "W on Al's site", "site's multiplicity and symmetry": "6, .2."}, {"part": "Al interstitial", "neighbours": {"Al": "1 at 2.28, 1 at 2.31, 1 at 2.39, 1 at 2.57, 1 at 2.60, 1 at 2.67", "W": "1 at 2.76, 1 at 2.84"}}], "dumbbell": "Al and Al share Al's site, 2.28 Å apart.", "the parts' distances from each other, from an antisite's lattice site": [3.53], "other atoms far off any site, with that distance": [["Al", 1.15], ["W", 0.64], ["Al", 0.62]], "its vibrations' entropy over form 1's, with thermal expansion, in k": 0.3, "its share of these defects at 300 °C": 0.06}}, {"form": 3, "energy, eV": {"r²SCAN": 0.19, "PBEsol": 0.18, "RPBE": 0.21}, "in r²SCAN": {"parts": [{"part": "W on Al's site", "site's multiplicity and symmetry": "2, 3.2"}, {"part": "Al interstitial", "neighbours": {"Al": "1 at 2.30, 1 at 2.31, 1 at 2.45, 1 at 2.48, 1 at 2.66", "W": "2 at 2.65, 1 at 2.70"}}], "dumbbell": "Al and Al share Al's site, 2.30 Å apart.", "the parts' distances from each other, from an antisite's lattice site": [2.79], "other atoms far off any site, with that distance": [["Al", 0.98], ["Al", 0.85]]}}, {"form": 4, "energy, eV": {"r²SCAN": 0.32, "PBEsol": 0.3, "RPBE": 0.33}, "in r²SCAN": {"parts": [{"part": "W on Al's site", "site's multiplicity and symmetry": "2, 3.2"}, {"part": "Al interstitial", "neighbours": {"Al": "1 at 2.25, 1 at 2.35, 1 at 2.38, 1 at 2.52, 1 at 2.54, 1 at 2.68", "W": "1 at 2.73, 1 at 2.89"}}], "dumbbell": "Al and Al share Al's site, 2.25 Å apart.", "the parts' distances from each other, from an antisite's lattice site": [5.58], "other atoms far off any site, with that distance": [["Al", 1.12]]}}, {"form": 5, "energy, eV": {"r²SCAN": 0.32, "PBEsol": 0.31, "RPBE": 0.32}, "in r²SCAN": {"parts": [{"part": "W on Al's site", "site's multiplicity and symmetry": "6, .2."}, {"part": "Al interstitial", "neighbours": {"Al": "1 at 2.29, 1 at 2.31, 2 at 2.45, 1 at 2.69, 1 at 2.70", "W": "1 at 2.65, 1 at 2.68"}}], "the parts' distances from each other, from an antisite's lattice site": [4.22], "other atoms far off any site, with that distance": [["Al", 0.91], ["Al", 0.85]]}}, {"form": 6, "energy, eV": {"r²SCAN": 0.36, "PBEsol": 0.34, "RPBE": 0.33}, "in r²SCAN": {"parts": [{"part": "W on Al's site", "site's multiplicity and symmetry": "6, .2."}, {"part": "Al interstitial", "neighbours": {"Al": "1 at 2.28, 2 at 2.38, 1 at 2.54, 1 at 2.55, 1 at 2.65", "W": "1 at 2.73, 1 at 2.87"}}], "dumbbell": "Al and Al share Al's site, 2.28 Å apart.", "the parts' distances from each other, from an antisite's lattice site": [4.38], "other atoms far off any site, with that distance": [["Al", 1.15]]}}, {"form": 7, "energy, eV": {"r²SCAN": 0.51, "PBEsol": 0.44, "RPBE": 0.42}, "in r²SCAN": {"parts": [{"part": "W on Al's site", "site's multiplicity and symmetry": "6, .2."}, {"part": "Al interstitial", "neighbours": {"Al": "1 at 2.28, 1 at 2.36, 2 at 2.42, 1 at 2.79, 1 at 2.80", "W": "1 at 2.47, 1 at 2.70, 1 at 2.83"}}], "dumbbell": "Al and Al share Al's site, 2.28 Å apart along about ⟨221⟩.", "the parts' distances from each other, from an antisite's lattice site": [3.08], "other atoms far off any site, with that distance": [["Al", 1.14]]}}, {"form": 8, "energy, eV": {"r²SCAN": 0.55, "PBEsol": 0.52, "RPBE": 0.51}, "in r²SCAN": {"parts": [{"part": "W on Al's site", "site's multiplicity and symmetry": "6, .2."}, {"part": "Al interstitial", "neighbours": {"Al": "1 at 2.29, 1 at 2.33, 1 at 2.42, 1 at 2.48, 1 at 2.66, 1 at 2.67", "W": "1 at 2.70, 1 at 2.71"}}], "dumbbell": "Al and Al share Al's site, 2.29 Å apart.", "the parts' distances from each other, from an antisite's lattice site": [6.13], "other atoms far off any site, with that distance": [["Al", 1.03], ["Al", 0.78]]}}, {"form": 9, "energy, eV": {"r²SCAN": 0.58, "PBEsol": 0.44, "RPBE": 0.4}, "in r²SCAN": {"parts": [{"part": "W on Al's site", "site's multiplicity and symmetry": "2, 3.2"}, {"part": "Al interstitial", "neighbours": {"Al": "1 at 2.29, 1 at 2.42, 1 at 2.44, 2 at 2.68", "W": "1 at 2.33, 1 at 2.62, 1 at 2.76"}}], "the parts' distances from each other, from an antisite's lattice site": [1.44], "other atoms far off any site, with that distance": [["W", 0.9], ["Al", 0.85]]}}, {"form": 10, "energy, eV": {"r²SCAN": 0.65, "PBEsol": 0.62, "RPBE": 0.62}, "in r²SCAN": {"parts": [{"part": "W on Al's site", "site's multiplicity and symmetry": "6, .2."}, {"part": "Al interstitial", "neighbours": {"Al": "1 at 2.26, 1 at 2.34, 1 at 2.35, 1 at 2.41, 1 at 2.50", "W": "1 at 2.62, 1 at 2.76, 1 at 2.78"}}], "dumbbell": "Al and Al share Al's site, 2.26 Å apart along about ⟨021⟩.", "the parts' distances from each other, from an antisite's lattice site": [3.02], "other atoms far off any site, with that distance": [["Al", 0.94]]}}, {"form": 11, "energy, eV": {"r²SCAN": 0.67, "PBEsol": 0.5, "RPBE": 0.47}, "in r²SCAN": {"parts": [{"part": "W on Al's site", "site's multiplicity and symmetry": "2, 3.2"}, {"part": "Al interstitial", "neighbours": {"Al": "1 at 2.27, 1 at 2.37, 2 at 2.42, 1 at 2.77, 1 at 2.83, 1 at 2.90", "W": "1 at 2.46, 1 at 2.81"}}], "dumbbell": "Al and Al share Al's site, 2.27 Å apart along about ⟨201⟩.", "the parts' distances from each other, from an antisite's lattice site": [3.63], "other atoms far off any site, with that distance": [["Al", 1.14]]}}, {"form": 12, "energy, eV": {"r²SCAN": 0.87, "PBEsol": 0.8, "RPBE": 0.77}, "in r²SCAN": {"parts": [{"part": "W interstitial", "neighbours": {"Al": "2 at 2.35, 1 at 2.38, 1 at 2.47, 1 at 2.51, 1 at 2.93", "W": "1 at 2.51"}}], "other atoms far off any site, with that distance": [["Al", 0.78], ["Al", 0.67]]}}, {"form": 13, "energy, eV": {"r²SCAN": 1.12, "PBEsol": 1.03, "RPBE": 1.0}, "in r²SCAN": {"parts": [{"part": "W interstitial", "neighbours": {"Al": "1 at 2.37, 1 at 2.44, 1 at 2.50, 1 at 2.62, 1 at 2.67, 1 at 2.71, 1 at 2.84, 1 at 2.91", "W": "1 at 2.46"}}], "dumbbell": "W and Al share Al's site, 2.37 Å apart along about ⟨21-1⟩.", "other atoms far off any site, with that distance": [["Al", 1.32], ["Al", 0.78], ["Al", 0.61]]}}], "hops, with energies likewise": [{"hop": 1, "from form": 1, "to form": 2, "moves": ["Al goes 1.65 Å along about ⟨21-1⟩"], "saddle, eV": {"r²SCAN": 0.32, "PBEsol": 0.29, "RPBE": 0.28}}, {"hop": 2, "from form": 9, "to form": 4, "moves": ["Al goes 1.14 Å, from off the sites to Al's site", "Al goes 1.13 Å", "Al goes 0.87 Å, from Al's site to off the sites"], "saddle, eV": {"r²SCAN": 0.66, "PBEsol": 0.55, "RPBE": 0.53}}, {"hop": 3, "from form": 10, "to form": 2, "moves": ["Al goes 1.58 Å", "Al goes 1.12 Å along about ⟨-111⟩, from off the sites to Al's site", "Al goes 1.1 Å along about ⟨12-1⟩, from Al's site to off the sites"], "saddle, eV": {"r²SCAN": 0.74, "PBEsol": 0.75, "RPBE": 0.75}, "note": "To within 0.15 Å, its saddle is also that of hop 4, and they share its rate in the diffusion."}, {"hop": 4, "from form": 7, "to form": 2, "moves": ["Al goes 1.94 Å along about ⟨110⟩, from Al's site to off the sites", "Al goes 1.87 Å along about ⟨-122⟩, from off the sites to Al's site", "Al goes 1.31 Å, from Al's site to off the sites", "Al goes 1.2 Å, from off the sites to Al's site"], "saddle, eV": {"r²SCAN": 0.74, "PBEsol": 0.75, "RPBE": 0.75}, "note": "To within 0.15 Å, its saddle is also that of hop 3, and they share its rate in the diffusion."}, {"hop": 5, "from form": 3, "to form": 4, "moves": ["Al goes 1.94 Å, from Al's site to off the sites", "Al goes 1.26 Å along about ⟨120⟩, from off the sites to Al's site", "Al goes 1.2 Å, from Al's site to off the sites"], "saddle, eV": {"r²SCAN": 0.7, "PBEsol": 0.65, "RPBE": 0.67}, "note": "To within 0.15 Å, its saddle is also that of hop 6, and they share its rate in the diffusion."}, {"hop": 6, "from form": 4, "to form": 4, "moves": ["Al goes 2.29 Å, from Al's site to Al's site", "Al goes 1.92 Å, from off the sites to Al's site", "Al goes 1.89 Å, from Al's site to off the sites", "Al goes 1.19 Å, from off the sites to Al's site", "Al goes 1.17 Å, from Al's site to off the sites"], "saddle, eV": {"r²SCAN": 0.7, "PBEsol": 0.65, "RPBE": 0.67}, "note": "To within 0.15 Å, its saddle is also that of hop 5, and they share its rate in the diffusion."}, {"hop": 7, "from form": 7, "to form": 8, "moves": ["Al goes 1.64 Å along about ⟨-112⟩, from off the sites to Al's site", "Al goes 1.61 Å along about ⟨1-20⟩, from Al's site to off the sites", "Al goes 1.27 Å, from Al's site to off the sites", "Al goes 1.09 Å, from off the sites to Al's site"], "saddle, eV": {"r²SCAN": 0.78, "PBEsol": 0.7, "RPBE": 0.68}}, {"hop": 8, "from form": 1, "to form": 6, "moves": ["Al goes 1.92 Å, from off the sites to Al's site", "Al goes 1.83 Å, from Al's site to off the sites", "Al goes 1.09 Å, from Al's site to off the sites", "Al goes 1.0 Å, from off the sites to Al's site"], "saddle, eV": {"r²SCAN": 0.8, "PBEsol": 0.73, "RPBE": 0.69}}, {"hop": 9, "from form": 9, "to form": 3, "moves": ["Al goes 1.4 Å along about ⟨021⟩", "Al goes 1.18 Å, from off the sites to Al's site", "W goes 1.05 Å along about ⟨121⟩, from off the sites to Al's site", "Al goes 1.0 Å, from Al's site to off the sites"], "saddle, eV": {"r²SCAN": 0.83, "PBEsol": 0.72, "RPBE": 0.69}}, {"hop": 10, "from form": 10, "to form": 8, "moves": ["Al goes 1.81 Å along about ⟨2-11⟩, from off the sites to Al's site", "Al goes 1.63 Å, from Al's site to off the sites", "Al goes 1.25 Å, from Al's site to off the sites"], "saddle, eV": {"r²SCAN": 0.95, "PBEsol": 0.94, "RPBE": 0.93}}, {"hop": 11, "from form": 5, "to form": 5, "moves": ["Al goes 1.8 Å along about ⟨1-10⟩", "Al goes 1.47 Å, from Al's site to off the sites", "Al goes 1.47 Å, from off the sites to Al's site"], "saddle, eV": {"r²SCAN": 0.97, "PBEsol": 0.94, "RPBE": 0.94}}, {"hop": 12, "from form": 13, "to form": 11, "moves": ["Al goes 1.06 Å", "Al goes 0.92 Å", "Al goes 0.87 Å, from Al's site to off the sites", "W goes 0.85 Å along about ⟨21-2⟩, from off the sites to Al's site"], "saddle, eV": {"r²SCAN": 1.12, "PBEsol": 1.01, "RPBE": 0.97}}, {"hop": 13, "from form": 12, "to form": 1, "moves": ["Al goes 1.36 Å, from Al's site to off the sites", "W goes 1.16 Å, from off the sites to Al's site", "Al goes 0.95 Å, from Al's site to off the sites"], "saddle, eV": {"r²SCAN": 1.13, "PBEsol": 0.98, "RPBE": 0.94}}, {"hop": 14, "from form": 12, "to form": 5, "moves": ["Al goes 1.61 Å, from Al's site to off the sites", "Al goes 1.33 Å, from Al's site to off the sites", "W goes 1.19 Å, from off the sites to Al's site"], "saddle, eV": {"r²SCAN": 1.2, "PBEsol": 1.09, "RPBE": 1.06}, "r²SCAN Vineyard prefactor from form 1, THz": 15.0}, {"hop": 15, "from form": 3, "to form": 3, "moves": ["Al goes 4.08 Å along about ⟨01-2⟩", "Al swings aside and back", "Al goes 0.89 Å, from off the sites to Al's site", "Al goes 0.86 Å"], "saddle, eV": {"r²SCAN": 1.16, "PBEsol": 0.99, "RPBE": 0.96}}, {"hop": 16, "from form": 12, "to form": 13, "moves": ["W goes 1.31 Å along about ⟨12-1⟩", "Al goes 1.13 Å along about ⟨1-11⟩, from Al's site to off the sites"], "saddle, eV": {"r²SCAN": 1.26, "PBEsol": 1.11, "RPBE": 1.06}, "r²SCAN Vineyard prefactor from form 1, THz": 2.2}, {"hop": 17, "from form": 13, "to form": 6, "moves": ["Al goes 2.03 Å, from Al's site to Al's site", "Al goes 1.9 Å along about ⟨1-22⟩, from Al's site to off the sites", "W goes 1.7 Å along about ⟨-111⟩, from off the sites to Al's site", "Al goes 1.29 Å along about ⟨21-1⟩, from off the sites to Al's site", "Al goes 1.14 Å, from Al's site to off the sites"], "saddle, eV": {"r²SCAN": 1.31, "PBEsol": 1.2, "RPBE": 1.16}, "r²SCAN Vineyard prefactor from form 1, THz": 2.6}, {"hop": 18, "from form": 1, "to form": 1, "moves": ["W goes 2.05 Å along about ⟨100⟩, from Al's site to Al's site", "Al goes 1.68 Å, from off the sites to Al's site", "Al goes 1.45 Å, from Al's site to off the sites", "Al goes 1.12 Å, from off the sites to Al's site", "Al goes 1.02 Å, from Al's site to off the sites"], "saddle, eV": {"r²SCAN": 1.27, "PBEsol": 1.2, "RPBE": 1.16}, "r²SCAN Vineyard prefactor from form 1, THz": 22.0}, {"hop": 19, "from form": 5, "to form": 12, "moves": ["Al goes 1.56 Å, from off the sites to Al's site", "Al goes 1.32 Å, from off the sites to Al's site", "W goes 1.32 Å, from Al's site to off the sites"], "saddle, eV": {"r²SCAN": 1.31, "PBEsol": 1.18, "RPBE": 1.15}, "r²SCAN Vineyard prefactor from form 1, THz": 28.0}, {"hop": 20, "from form": 11, "to form": 11, "moves": ["Al goes 1.83 Å", "Al goes 1.54 Å"], "saddle, eV": {"r²SCAN": 1.34, "PBEsol": 1.14, "RPBE": 1.09}, "r²SCAN Vineyard prefactor from form 1, THz": 8.9}, {"hop": 21, "from form": 9, "to form": 12, "moves": ["W goes 1.51 Å along about ⟨-111⟩", "Al goes 1.27 Å along about ⟨121⟩, from off the sites to Al's site"], "saddle, eV": {"r²SCAN": 1.53, "PBEsol": 1.32, "RPBE": 1.24}, "r²SCAN Vineyard prefactor from form 1, THz": 5.4}], "directions": {"in the basal plane": {"the hops in one period of r²SCAN's route, each in some orientation and sense": [18, 1, 3, 10, 7, 4, 1, 13, 14, 11, 14, 13], "limiting hop": {"r²SCAN": 18, "PBEsol": 20, "RPBE": 20}, "migration barrier, eV": {"r²SCAN": 1.27, "PBEsol": 1.14, "RPBE": 1.09, "spread": "0.18 eV, or 15% of their mean size"}, "each method's limiting saddle over the plain W interstitial, eV": {"r²SCAN": 0.4, "PBEsol": 0.34, "RPBE": 0.33}, "activation energy, with its formation, eV": {"r²SCAN": 7.52, "PBEsol": 6.93, "RPBE": 6.79, "spread": "0.73 eV, or 10% of their mean size"}, "r²SCAN migration volume": 2.0, "rates": {"r²SCAN unstable mode, i THz": 0.9, "r²SCAN Vineyard prefactor from form 1, in the fixed cell, THz": 22.0, "prefactor with thermal expansion, as used, THz": 41.0, "prefactor in a method with another limiting hop or lowest form, from r²SCAN's vibrations of those, with thermal expansion, as used, THz": {"PBEsol": 110.0, "RPBE": 110.0}, "log10 of the passages over one such saddle each way, per second, over the number of defects in the lowest form": {"100 °C": {"r²SCAN": -3.5, "PBEsol": -1.3, "RPBE": -0.7, "spread": 2.8}, "300 °C": {"r²SCAN": 2.5, "PBEsol": 4.0, "RPBE": 4.4, "spread": 1.9}, "400 °C": {"r²SCAN": 4.1, "PBEsol": 5.5, "RPBE": 5.8, "spread": 1.7}}}, "log10 of the defect's own diffusion coefficient at 300 °C, in cm²/s": {"r²SCAN": -12.7, "PBEsol": -11.9, "RPBE": -11.6}, "limiting saddle, in r²SCAN": {"moving atoms": [{"element": "W", "off the straight line": 0.49, "neighbours": {"Al": "1 at 2.32, 1 at 2.42, 1 at 2.55, 1 at 2.60, 1 at 2.64, 1 at 2.74", "W": "1 at 2.54, 1 at 2.89"}}, {"element": "Al", "off the straight line": 0.12, "neighbours": {"W": "1 at 2.42, 1 at 2.63, 1 at 2.97", "Al": "1 at 2.54, 1 at 2.63, 1 at 2.64, 1 at 2.75, 1 at 2.76, 1 at 2.78, 1 at 2.92, 1 at 2.93"}}, {"element": "Al", "off the straight line": 0.4, "neighbours": {"Al": "2 at 2.30, 1 at 2.62, 1 at 2.71, 1 at 2.78, 1 at 2.80", "W": "1 at 2.32, 1 at 2.63, 1 at 2.74"}}, {"element": "Al", "off the straight line": 0.08, "neighbours": {"Al": "1 at 2.54, 5 at 2.71 to 2.73, 1 at 2.76, 1 at 2.85, 1 at 2.87, 1 at 2.91", "W": "1 at 2.74, 1 at 2.77"}}, {"element": "Al", "off the straight line": 0.13, "neighbours": {"Al": "1 at 2.29, 1 at 2.40, 1 at 2.46, 1 at 2.61, 2 at 2.65, 1 at 2.73", "W": "1 at 2.96"}}], "structure": {"elements, in order": "Al180W37", "positions": [[-0.0001, -16.8563, -2.2109], [0.0747, -16.8446, -6.6898], [-0.0209, -14.0457, -2.2022], [2.3735, -15.3458, -6.5947], [-0.8255, -15.4385, -4.418], [1.647, -16.8547, -4.4263], [3.9804, -18.3456, -8.9126], [-1.7218, -13.9772, -8.8046], [1.5768, -14.0455, -4.3932], [0.0679, -16.8726, -10.9811], [-0.0057, -16.8555, -15.4528], [-0.0245, -13.9467, -11.0914], [2.4258, -15.4523, -15.4707], [0.8112, -15.434, -0.0044], [-0.7889, -15.4339, -13.2321], [1.6424, -16.8647, -13.2623], [3.2192, -16.8566, 0.0033], [-1.6231, -14.0622, 0.0005], [1.596, -14.0302, -13.3037], [-2.4554, -12.6395, -2.2033], [-2.4855, -12.5988, -6.603], [-2.448, -9.8279, -2.2083], [-0.0333, -11.1943, -6.6144], [-1.5883, -11.2186, -8.8283], [-3.2864, -11.1893, -4.4144], [-0.8241, -12.619, -4.399], [0.7695, -12.5574, -8.8259], [-4.0719, -10.2088, -8.8613], [-0.8535, -9.8278, -4.4168], [-2.4622, -12.6235, -11.062], [-2.4495, -12.6439, -15.4676], [-2.4487, -9.8248, -11.0375], [-0.0101, -11.2262, -15.472], [-1.6246, -11.2176, -0.0022], [-3.2684, -11.2162, -13.2585], [-0.8139, -12.6118, -13.2797], [0.7774, -12.6394, -0.0043], [-4.0576, -9.8544, 0.0093], [-0.8396, -9.8322, -13.2583], [-4.8787, -8.4283, -2.1772], [-5.0158, -8.5548, -6.3612], [2.4338, -18.2539, -2.1947], [-2.3539, -6.977, -6.6187], [-4.0106, -7.8432, -8.49], [1.6058, -19.6248, -4.3596], [-3.2201, -8.3962, -4.4079], [-1.4947, -8.4435, -8.8645], [0.8633, -18.4867, -8.8529], [-3.2516, -5.6238, -4.4211], [-4.8765, -8.4607, -10.9996], [-4.8741, -8.4301, -15.4537], [2.4073, -18.2902, -11.0056], [-2.4428, -7.0199, -15.4535], [-4.0536, -6.9987, 0.0083], [1.6142, -19.6665, -13.244], [-3.2375, -8.4242, -13.2379], [-1.6543, -8.4226, 0.0012], [0.8148, -18.2806, 0.0059], [-3.2634, -5.6368, -13.2269], [2.42, -12.637, -2.1966], [2.4056, -12.5988, -6.5971], [2.4241, -9.8302, -2.2083], [4.847, -11.2503, -6.6199], [3.2524, -11.2152, -8.8341], [1.5851, -11.2077, -4.411], [4.0534, -12.6563, -4.4036], [5.625, -12.6591, -8.8376], [0.858, -9.8383, -8.8417], [4.0374, -9.8509, -4.4115], [2.4068, -12.5893, -11.0707], [2.4277, -12.6342, -15.4807], [2.4438, -9.8223, -11.0586], [4.8647, -11.2433, -15.4638], [3.2496, -11.218, -0.0034], [1.595, -11.1957, -13.2724], [4.0588, -12.6496, -13.2616], [5.6496, -12.6505, -0.0025], [0.8138, -9.8469, -0.0048], [4.0486, -9.8552, -13.2652], [-0.0081, -8.4251, -2.1982], [0.0271, -8.4099, -6.603], [-0.0079, -5.6044, -2.2048], [2.4804, -7.0164, -6.611], [0.978, -7.0651, -8.8246], [-0.8064, -6.988, -4.3954], [1.6484, -8.4192, -4.41], [3.2818, -8.451, -8.8415], [-1.0303, -5.5339, -8.953], [1.6221, -5.632, -4.3957], [0.0329, -8.4136, -11.074], [-0.0032, -8.4197, -15.4697], [0.1317, -5.6358, -11.1387], [2.4404, -7.026, -15.4752], [0.8179, -6.998, -0.0038], [-0.8307, -7.0034, -13.263], [1.6571, -8.4181, -13.272], [3.2194, -8.4264, -0.0049], [-1.6185, -5.6313, 0.0014], [1.6612, -5.6412, -13.2997], [-2.4416, -4.2069, -2.2122], [-2.508, -4.2065, -6.7108], [4.8544, -14.0574, -2.2084], [-0.035, -2.829, -6.624], [-1.7291, -2.7818, -8.8532], [4.0255, -15.445, -4.4297], [-0.8127, -4.2086, -4.4282], [0.9843, -4.1011, -8.7893], [3.2012, -14.0013, -8.8353], [-0.8417, -1.4371, -4.407], [-2.5132, -4.1938, -11.0121], [-2.4408, -4.219, -15.4576], [4.8411, -14.0221, -11.0696], [-0.0094, -2.8145, -15.4573], [-1.6215, -2.7923, 0.0001], [4.0449, -15.4376, -13.282], [-0.8075, -4.2303, -13.2401], [0.7871, -4.209, 0.001], [3.2461, -14.0687, -0.0051], [-0.8304, -1.4361, -13.2597], [4.8574, -8.4268, -2.1984], [4.876, -8.4372, -6.6135], [-2.4294, -18.2648, -2.2051], [-0.005, -19.7003, -6.6072], [-1.6048, -19.6779, -8.8437], [4.068, -6.9981, -4.4053], [-0.8022, -21.0874, -4.3969], [0.7563, -21.1819, -8.8087], [3.2955, -5.6545, -8.8319], [-0.8068, -18.2706, -4.422], [4.8834, -8.4421, -11.0633], [4.8694, -8.427, -15.4644], [-2.3982, -18.2795, -11.051], [-0.0033, -19.6678, -15.4593], [-1.6155, -19.6528, 0.0015], [4.0744, -7.0045, -13.2623], [-0.7905, -21.0885, -13.262], [0.7806, -21.0769, 0.0094], [3.257, -5.6334, -0.0054], [-0.8058, -18.273, -13.2501], [2.435, -4.2077, -2.1994], [2.4824, -4.2212, -6.572], [-4.8762, -14.0574, -2.2032], [-2.4182, -15.4443, -6.6101], [-4.0087, -15.4516, -8.8233], [1.5951, -2.8015, -4.4145], [-3.205, -16.8605, -4.3992], [-1.6894, -16.883, -8.8319], [0.7634, -1.4245, -8.8347], [-3.266, -14.0667, -4.4162], [2.4887, -4.2188, -11.0687], [2.4412, -4.2031, -15.4768], [-4.8972, -14.0888, -11.0533], [-2.4297, -15.4502, -15.4523], [-4.0472, -15.4359, 0.003], [1.5897, -2.8078, -13.2568], [-3.1957, -16.854, -13.256], [-1.6428, -16.8575, 0.0024], [0.8128, -1.4213, 0.0034], [-3.2592, -14.0767, -13.2468], [-0.0148, -0.0026, -2.1963], [-0.0422, -0.0241, -6.6036], [-0.0299, -22.4892, -2.18], [-4.9345, -11.2973, -6.6056], [-6.5467, -11.2822, -8.8401], [6.4451, -11.2474, -4.3991], [-5.6817, -12.6809, -4.3964], [-4.1516, -12.7637, -8.8586], [5.6739, -9.8748, -8.8295], [-5.7624, -9.9216, -4.3275], [-0.0222, -0.0271, -11.0644], [-0.0111, -0.0016, -15.464], [-0.0093, -22.5148, -11.0485], [-4.8809, -11.2408, -15.4586], [-6.493, -11.2249, 0.0074], [6.4765, -11.2341, -13.2573], [-5.6695, -12.6638, -13.2655], [-4.0916, -12.6471, 0.0035], [5.677, -9.8537, 0.0094], [-5.7012, -9.8528, -13.246], [0.5166, -15.1854, -8.8392], [-0.0766, -13.9655, -6.5813], [2.4223, -15.4517, -2.2082], [-0.0131, -14.0394, -15.4719], [2.3874, -15.35, -11.1359], [-2.4864, -9.7665, -6.6859], [-0.0134, -11.2298, -2.2094], [-2.4445, -9.8302, -15.4609], [-0.0191, -11.1952, -11.0552], [2.4588, -18.3458, -6.6316], [-2.4436, -7.0169, -2.2054], [2.4317, -18.2678, -15.4527], [-2.4106, -7.0306, -10.9902], [2.4312, -9.8237, -6.6222], [4.8529, -11.2408, -2.2062], [2.4307, -9.8288, -15.4709], [4.8612, -11.2356, -11.0483], [0.0661, -5.6115, -6.6035], [2.4316, -7.0205, -2.209], [0.0023, -5.6167, -15.4641], [2.4819, -7.0274, -11.0629], [4.8576, -14.046, -6.619], [-0.0064, -2.8076, -2.2032], [4.8644, -14.0511, -15.471], [-0.0414, -2.8484, -11.0096], [-2.3903, -18.2601, -6.6305], [-0.0054, -19.6752, -2.2018], [-2.4372, -18.2653, -15.4635], [-0.0075, -19.7091, -11.058], [-4.8931, -14.0745, -6.6252], [-2.4404, -15.4502, -2.203], [-4.8766, -14.0549, -15.4587], [-2.3931, -15.4544, -11.0163], [-0.0463, -22.5301, -6.599], [-4.8819, -11.2454, -2.1922], [-0.0042, -22.4877, -15.4578], [-4.9019, -11.2965, -11.079], [2.5132, -16.5472, -8.8964]]}}}, "along c": {"the hops in one period of r²SCAN's route, each in some orientation and sense": [20, 12, 16, 19, 14, 16, 12, 20, 12, 16, 19, 14, 16, 12], "limiting hop": {"r²SCAN": 20, "PBEsol": 20, "RPBE": 20}, "migration barrier, eV": {"r²SCAN": 1.34, "PBEsol": 1.14, "RPBE": 1.09, "spread": "0.25 eV, or 21% of their mean size"}, "form 1 isn't on this route, whose barrier from its own lowest form is, in eV": {"r²SCAN": 1.02, "PBEsol": 0.87, "RPBE": 0.83}, "each method's limiting saddle over the plain W interstitial, eV": {"r²SCAN": 0.48, "PBEsol": 0.34, "RPBE": 0.33}, "activation energy, with its formation, eV": {"r²SCAN": 7.59, "PBEsol": 6.93, "RPBE": 6.79, "spread": "0.80 eV, or 11% of their mean size"}, "r²SCAN migration volume": 7.6, "rates": {"r²SCAN unstable mode, i THz": 3.2, "r²SCAN Vineyard prefactor from form 1, in the fixed cell, THz": 8.9, "modes too soft to be harmonic, which count as 1.0 THz, with a slightly unstable one negative": [0.9], "prefactor with thermal expansion, as used, THz": 110.0, "log10 of the passages over one such saddle each way, per second, over the number of defects in the lowest form": {"100 °C": {"r²SCAN": -4.1, "PBEsol": -1.3, "RPBE": -0.7, "spread": 3.4}, "300 °C": {"r²SCAN": 2.2, "PBEsol": 4.0, "RPBE": 4.4, "spread": 2.2}, "400 °C": {"r²SCAN": 4.0, "PBEsol": 5.5, "RPBE": 5.8, "spread": 1.8}}}, "log10 of the defect's own diffusion coefficient at 300 °C, in cm²/s": {"r²SCAN": -13.5, "PBEsol": -12.2, "RPBE": -11.8}, "limiting saddle, in r²SCAN": {"moving atoms": [{"element": "Al", "off the straight line": 0.35, "neighbours": {"Al": "1 at 2.19, 1 at 2.44, 1 at 2.48, 1 at 2.69, 1 at 2.72, 1 at 2.90", "W": "1 at 2.35"}}, {"element": "Al", "off the straight line": 0.54, "neighbours": {"Al": "1 at 2.19, 1 at 2.45, 1 at 2.58", "W": "1 at 2.28, 1 at 2.47, 1 at 2.57"}}], "structure": {"elements, in order": "Al180W37", "positions": [[0.0459, -16.9594, -2.269], [0.0286, -16.8909, -6.6783], [2.4552, -15.4732, -6.6569], [0.8305, -15.4474, -8.8544], [-0.8328, -15.5671, -4.5305], [1.6856, -16.898, -4.4553], [3.2405, -16.8693, -8.8527], [-1.6152, -14.078, -8.8348], [1.5738, -14.1582, -4.4489], [-0.0011, -16.8673, -11.0514], [-0.0074, -16.8245, -15.4981], [-0.0035, -14.0549, -11.0376], [2.3956, -15.4459, -15.4744], [0.7167, -15.3175, -0.1082], [-0.8349, -15.4418, -13.2445], [1.6295, -16.8521, -13.2576], [3.1909, -16.8309, -0.003], [-1.7085, -14.0201, 0.0767], [1.605, -14.063, -13.2348], [-2.4994, -12.5461, -2.1393], [-2.401, -12.6656, -6.5862], [-2.455, -9.7988, -2.1977], [0.0111, -11.2768, -6.5906], [-1.6018, -11.2399, -8.8166], [-3.2108, -11.2356, -4.4211], [-0.7717, -12.7539, -4.3154], [0.8023, -12.6541, -8.8344], [-4.0363, -9.8598, -8.8369], [-0.8146, -9.886, -4.4187], [-2.4388, -12.6447, -11.0276], [-2.4512, -12.6201, -15.4103], [-2.4345, -9.8378, -11.0274], [-0.0421, -11.1727, -15.3777], [-1.6688, -11.1507, 0.0586], [-3.2658, -11.2104, -13.2297], [-0.8, -12.6386, -13.2181], [0.6614, -12.5172, 0.2012], [-4.0779, -9.8247, 0.021], [-0.8368, -9.8258, -13.2098], [-4.8495, -8.4093, -2.2086], [-4.8471, -8.4298, -6.647], [2.4526, -18.2737, -2.2185], [-2.4204, -7.0341, -6.6375], [-4.035, -7.0114, -8.846], [1.6312, -19.6704, -4.4335], [-3.21, -8.4328, -4.4301], [-1.6285, -8.4381, -8.8346], [0.835, -18.298, -8.8552], [-3.2301, -5.6466, -4.4436], [-4.866, -8.4276, -11.0426], [-4.8724, -8.4072, -15.4389], [2.4367, -18.2668, -11.0502], [-2.4458, -7.0103, -15.4474], [-4.0548, -6.9833, 0.0099], [1.6069, -19.6446, -13.2468], [-3.2343, -8.4174, -13.2355], [-1.647, -8.4043, 0.0167], [0.8206, -18.2401, 0.0071], [-3.261, -5.6246, -13.2455], [3.2917, -12.5895, -2.2823], [2.4531, -12.6602, -6.6309], [2.4464, -9.8207, -2.1911], [4.9143, -11.2151, -6.6628], [3.2692, -11.231, -8.8344], [1.6472, -11.2939, -4.3509], [4.2629, -12.6314, -4.565], [5.6714, -12.6542, -8.8524], [0.8247, -9.8706, -8.8194], [4.0753, -9.8587, -4.4173], [2.4386, -12.6461, -11.0372], [2.4355, -12.6301, -15.4154], [2.4353, -9.8336, -11.0355], [4.8764, -11.23, -15.4639], [3.2718, -11.1851, 0.0138], [1.6061, -11.2128, -13.2286], [4.0826, -12.6405, -13.2466], [5.6542, -12.6367, -0.0255], [0.8239, -9.7876, 0.0169], [4.0432, -9.8487, -13.2495], [-0.0106, -8.4089, -2.2096], [0.0084, -8.4552, -6.6266], [-0.0352, -5.6534, -2.2077], [2.4324, -7.0558, -6.639], [0.8266, -7.0203, -8.8382], [-0.8211, -7.0345, -4.4378], [1.6378, -8.4828, -4.4137], [3.2341, -8.4445, -8.8343], [-1.6078, -5.645, -8.8455], [1.5866, -5.6982, -4.4486], [0.0098, -8.4311, -11.0288], [-0.013, -8.4025, -15.4407], [0.0013, -5.6214, -11.044], [2.4293, -7.0147, -15.4547], [0.8219, -6.9921, 0.0174], [-0.8286, -7.0021, -13.2394], [1.6396, -8.422, -13.2458], [3.2384, -8.4031, 0.0133], [-1.6344, -5.6331, 0.0241], [1.6067, -5.6338, -13.2431], [-2.4222, -4.2655, -2.215], [-2.4134, -4.2276, -6.648], [5.0853, -14.2402, -2.2402], [0.0265, -2.8358, -6.6415], [-1.5961, -2.8026, -8.8473], [4.0872, -15.4403, -4.4586], [-0.7655, -4.2296, -4.4381], [0.7996, -4.2299, -8.8483], [3.2671, -14.0762, -8.8487], [-0.7104, -1.4487, -4.4731], [-2.4319, -4.2103, -11.0492], [-2.4582, -4.2051, -15.4432], [4.8727, -14.0576, -11.0514], [-0.0132, -2.8028, -15.44], [-1.621, -2.8198, 0.038], [4.0318, -15.4344, -13.2591], [-0.7983, -4.2084, -13.2456], [0.7453, -4.2268, 0.0357], [3.2315, -14.0496, 0.0113], [-0.8266, -1.4134, -13.2529], [4.8922, -8.3995, -2.1952], [4.8875, -8.4349, -6.6364], [-2.4714, -18.3347, -2.2358], [0.0155, -19.6874, -6.6425], [-1.6065, -19.6616, -8.8452], [4.0312, -7.0632, -4.4464], [-0.7794, -21.1058, -4.4121], [0.8058, -21.0833, -8.8464], [3.2577, -5.648, -8.8388], [-0.8246, -18.3367, -4.455], [4.8683, -8.4287, -11.0492], [4.8692, -8.4134, -15.4487], [-2.4334, -18.2704, -11.0465], [-0.0012, -19.6449, -15.4523], [-1.6066, -19.6341, 0.0146], [4.045, -7.0005, -13.2517], [-0.7911, -21.0708, -13.2519], [0.807, -21.0321, 0.0178], [3.2594, -5.6012, -0.0174], [-0.8232, -18.2727, -13.2583], [2.2897, -4.3317, -2.2056], [2.423, -4.2398, -6.6378], [-4.9285, -14.0577, -2.1834], [-2.4498, -15.4723, -6.6383], [-4.0498, -15.4509, -8.8398], [1.6864, -2.8285, -4.395], [-3.2827, -16.9633, -4.4552], [-1.641, -16.8674, -8.8426], [0.8302, -1.4275, -8.8373], [-3.229, -14.1087, -4.3818], [2.4382, -4.2145, -11.0443], [2.4143, -4.2252, -15.4478], [-4.8675, -14.0519, -11.0397], [-2.456, -15.4624, -15.4541], [-4.1558, -15.4558, 0.0312], [1.6093, -2.7901, -13.2454], [-3.2349, -16.8633, -13.2474], [-1.675, -16.8396, -0.0349], [0.7742, -1.4142, 0.0263], [-3.2585, -14.0683, -13.2417], [0.0569, 0.0213, -2.2333], [0.0325, 0.0021, -6.6571], [0.0933, -22.4273, -2.209], [-4.8349, -11.2495, -6.6354], [-6.4664, -11.2238, -8.8429], [6.5914, -11.2011, -4.4457], [-5.6096, -12.6523, -4.4383], [-4.0625, -12.6555, -8.8263], [5.7097, -9.8484, -8.8535], [-5.6277, -9.8483, -4.4389], [0.0036, 0.0034, -11.0469], [-0.0069, 0.0162, -15.4579], [0.0027, -22.4862, -11.0488], [-4.8828, -11.2267, -15.4441], [-6.5111, -11.2041, -0.0085], [6.4824, -11.2151, -13.2518], [-5.6648, -12.6437, -13.2445], [-4.1291, -12.6321, 0.0379], [5.7272, -9.7971, 0.0218], [-5.692, -9.8425, -13.2448], [1.2046, -13.2353, -2.0725], [0.0166, -14.0724, -6.6656], [2.5248, -15.4339, -2.2442], [-0.0214, -14.0327, -15.4061], [2.439, -15.4609, -11.0481], [-2.4185, -9.8363, -6.6334], [-0.0673, -11.1247, -2.1454], [-2.4503, -9.8078, -15.431], [0.0004, -11.2377, -11.0279], [2.454, -18.2752, -6.6459], [-2.4409, -7.0209, -2.2088], [2.4332, -18.2501, -15.4515], [-2.432, -7.0247, -11.0425], [2.4445, -9.8659, -6.6173], [5.1034, -11.0921, -2.2226], [2.4259, -9.8326, -15.4513], [4.8725, -11.2404, -11.0468], [0.0016, -5.6408, -6.6487], [2.4229, -7.0591, -2.2132], [-0.0162, -5.618, -15.4363], [2.4368, -7.0253, -11.0421], [4.9011, -14.0718, -6.6597], [0.0147, -2.8348, -2.2034], [4.8552, -14.0417, -15.4644], [0.0037, -2.8089, -11.0456], [-2.435, -18.2903, -6.6437], [0.0123, -19.6579, -2.2112], [-2.4451, -18.2592, -15.463], [0.0005, -19.6776, -11.0474], [-4.8555, -14.0704, -6.6228], [-2.7726, -15.6634, -2.2124], [-4.8873, -14.0509, -15.4422], [-2.4394, -15.4614, -11.0417], [0.0329, -22.4795, -6.6374], [-4.8559, -11.2355, -2.2069], [0.0083, -22.4672, -15.4564], [-4.8706, -11.2396, -11.0394], [-0.7039, -14.4614, -2.25]]}}}}, "for reference, copper's vacancy, calculated alike": {"migration barrier, eV": {"r²SCAN": 0.81, "PBEsol": 0.82, "RPBE": 0.69}, "activation energy, with its formation, eV": {"r²SCAN": 1.96, "PBEsol": 2.07, "RPBE": 1.68}}, "doubts": ["No wider cell was run, for its cost.", "Some of these results are doubtful; see the notes after them."], "notes_on_the_results": {"doubts": ["The potential's search left paths untried or unsettled that might be lower.", "Its lowest form, or one on its route, disturbs atoms half a cell apart, and so feels its own image. A larger cell could change its energies by more than in our tests. "]}, "run_times": ["r²SCAN relaxation of the crystal, and its stresses in each functional, in our DFT code (12 atoms): 57 s on 16 vCPUs (AMD EPYC).", "r²SCAN relaxation in our DFT code (216 atoms): 7 s on one H200.", "r²SCAN single point, with a search for lower electronic states, in our DFT code (216 atoms): 23 s on one H200.", "PBEsol single point, with a search for lower electronic states, in our DFT code (216 atoms): 15 s on one H200.", "RPBE single point, with a search for lower electronic states, in our DFT code (216 atoms): 14 s on one H200.", "r²SCAN vibrations in our DFT code, 2 runs (216 atoms): 16 s each on one H200.", "search for forms and paths on a learned potential (217 atoms): 21,991 s on 16 vCPUs (AMD EPYC).", "r²SCAN single points on proposed structures in our DFT code, 9 runs (217 atoms): 15 to 21 s each on one H100.", "r²SCAN relaxation in our DFT code, 3 runs (217 atoms): 91 to 167 s each on 16 vCPUs (AMD EPYC, Intel Xeon).", "r²SCAN relaxation in our DFT code, 29 runs (217 atoms): 10 to 20 s each on one H100.", "r²SCAN climbing-image elastic band in our DFT code, 44 runs (217 atoms): 22 to 81 s each on one H100.", "r²SCAN climbing-image elastic band in our DFT code, 3 runs (217 atoms): 581 to 1,579 s each on 16 vCPUs (AMD EPYC).", "r²SCAN single point, with a search for lower electronic states, in our DFT code, 32 runs (217 atoms): 372 to 3,516 s each on 16 vCPUs (AMD EPYC, AMD EPYC 9755, Intel Xeon, Intel Xeon 6975P-C, Intel Xeon Platinum 8488C).", "PBEsol single point, with a search for lower electronic states, in our DFT code, 33 runs (217 atoms): 152 to 747 s each on 16 vCPUs (AMD EPYC, AMD EPYC 9755, AMD EPYC 9R45, Intel Xeon, Intel Xeon 6975P-C).", "RPBE single point, with a search for lower electronic states, in our DFT code, 32 runs (217 atoms): 158 to 1,637 s each on 16 vCPUs (AMD EPYC, AMD EPYC 9755, Intel Xeon, Intel Xeon 6975P-C, Intel Xeon Platinum 8259CL, Intel Xeon Platinum 8488C).", "r²SCAN vibrations, for some of the atoms, in our DFT code, 42 runs (217 atoms): 126 to 166 s each on one H100.", "RPBE single point, with a search for lower electronic states, in our DFT code, 2 runs (217 atoms): 17 to 21 s each on one H100.", "r²SCAN single point, with a search for lower electronic states, in our DFT code, 2 runs (217 atoms): 29 to 30 s each on one H100.", "single point in our DFT code, with no result as it ran out of memory: 124 s on 16 vCPUs (AMD EPYC).", "PBEsol single point, with a search for lower electronic states, in our DFT code (217 atoms): 17 s on one H100.", "search for forms and paths on a learned potential (217 atoms): 11,342 s on 32 vCPUs (AMD EPYC)."]}